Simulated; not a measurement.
{"title": "Ordered monolayers of R–OH (R = 1H,1H,2H,2H-perfluorodecyl) on bare rutile SnO₂(110)", "method": "Plane-wave PAW DFT in VASP 6.6.1, at 0 K with no vibrations. rev-vdW-DF2 relaxed the structures, and r²SCAN+rVV10, optB88-vdW and BEEF-vdW are single points on those. The three vdW-DFs use VASP's recommended PAW datasets at 500 eV, and r²SCAN+rVV10 harder ones at 600 eV. The single points have real-space projectors, a dipole correction and on a metal a finer mesh of k-points than the relaxations. Smearing is Gaussian, of 0.15 eV on a metal and otherwise 0.03, and energies are extrapolated to none. At each density, rigid molecules with extended chains were packed from random starts, the learned potential PET-MAD-S with D3 relaxed and varied the best of those, and DFT relaxed the lowest few. The free molecule is the lowest of up to four conformers, with its chain extended. A second search on the potential began from the lowest arrangements of the heads and their protons that it had found with ethyl tails.", "known_errors": "This kind of calculation missed our marks against measured monolayers, each of which was compared at its measured density, or else at the one with the lowest energy per molecule. For 33 layers the change of work function was off by 0.5 to 0.6 eV (69 to 87%, by the functional), mostly too negative, which is about as poor as guessing one value. Only 8 of those were measured from a clean face, and there rev-vdW-DF2 was off by 0.4 eV (56%). The tilts of 22 were off by 23° (109%), mostly too large. The thicknesses of 13 were off by 18%, and the densities of 18 by 19%, both mostly too small. The energies are unchecked. A second, harder search of 55 random layers found a packing over 0.1 eV lower for 3 of them, by up to 0.3 eV (16%). It moved their changes of work function, which depend strongly on the packing, by about 0.14 eV (12%) on average, and by up to 1.6 eV. Finer k-points moved 16 layers' energies by at most 0.02 eV (0.3% on average). The layer is a perfect crystal with at most three molecules in its cell, on a flat face. So small a cell can space the heads unevenly, which overstates a layer's crowding. A real layer has disordered chains, domains and pinholes, and may rebuild the face, as thiolates do on Cu, Ag and Au by binding adatoms. The search started from the stated form of the head, with acidic protons free to move, so another form may be lower. No barrier to forming the layer, or to its falling apart, was calculated. The energies leave out the entropy that a gas loses on binding, and any solvent, so they don't by themselves say which density forms. ", "face": {"name": "bare rutile SnO₂(110)", "made": "The slab was cut from the bulk crystal, with 4 trilayers, of which the lowest 2 are held. Its back is bare and relaxed. It keeps the lattice constants of r²SCAN+rVV10, and was relaxed again in each layer's own cell.", "caveat": "Binding on this face changes with the number of layers. On the bare slab, split water is bound about 0.1 eV (6%) more weakly than with five or six."}, "molecule": {"formula": "C₁₀H₅F₁₇O", "smiles": "OCCC(F)(F)C(F)(F)C(F)(F)C(F)(F)C(F)(F)C(F)(F)C(F)(F)C(F)(F)F", "R": "1H,1H,2H,2H-perfluorodecyl"}, "equation": "R–OH → RO* + H*", "notation": "* marks what is on the face, and a negative energy is downhill from the clean face and the gas. The H* is on one of the face's anions. A tilt is from the face's normal, and the thickness runs from the clean face's highest atom to each molecule's highest, both other than H, and is averaged over the cell's molecules. The change of work function is that of the vacuum level over the face, against that under the slab. It leaves out band bending.", "layers": [{"molecules_per_nm²": 3.11, "area_per_molecule_Å²": 32.2, "molecules_in_the_cell": 2, "k_points": "2×3", "energy_of_the_equation_per_molecule_eV": {"rev-vdW-DF2": -2.3, "r²SCAN+rVV10": -2.73, "optB88-vdW": -2.87, "BEEF-vdW": -2.18}, "energy_per_area_in_rev-vdW-DF2_eV_per_nm²": -7.1, "change_of_work_function_eV": {"rev-vdW-DF2": 0.08, "r²SCAN+rVV10": 0.08, "optB88-vdW": 0.09, "BEEF-vdW": 0.16}, "tilt_of_each_tail_degrees": [43, 41], "thickness_Å": 11.4, "gauche_bonds_within_the_cell's_tails": 0, "each_molecule's_bonds_to_the_face_Å": ["O–Sn 2.04", "O–Sn 2.07"], "packings_relaxed_with_the_potential": 458, "DFT's_other_packings_above_it_eV_per_molecule": [0.05, 0.07]}, {"molecules_per_nm²": 2.33, "area_per_molecule_Å²": 42.9, "molecules_in_the_cell": 1, "k_points": "3×3", "energy_of_the_equation_per_molecule_eV": {"rev-vdW-DF2": -2.4, "r²SCAN+rVV10": -2.79, "optB88-vdW": -2.91, "BEEF-vdW": -2.18}, "energy_per_area_in_rev-vdW-DF2_eV_per_nm²": -5.6, "change_of_work_function_eV": {"rev-vdW-DF2": -0.28, "r²SCAN+rVV10": -0.3, "optB88-vdW": -0.28, "BEEF-vdW": -0.23}, "tilt_of_each_tail_degrees": [54], "thickness_Å": 9.5, "gauche_bonds_within_the_cell's_tails": 0, "each_molecule's_bonds_to_the_face_Å": ["O–Sn 2.08"], "packings_relaxed_with_the_potential": 222, "DFT's_other_packings_above_it_eV_per_molecule": [0.03, 0.04]}, {"molecules_per_nm²": 1.86, "area_per_molecule_Å²": 53.7, "molecules_in_the_cell": 2, "k_points": "1×2", "energy_of_the_equation_per_molecule_eV": {"rev-vdW-DF2": -2.52, "r²SCAN+rVV10": -2.97, "optB88-vdW": -3.06, "BEEF-vdW": -2.24}, "energy_per_area_in_rev-vdW-DF2_eV_per_nm²": -4.7, "change_of_work_function_eV": {"rev-vdW-DF2": -0.97, "r²SCAN+rVV10": -1.0, "optB88-vdW": -0.97, "BEEF-vdW": -0.93}, "tilt_of_each_tail_degrees": [63, 66], "thickness_Å": 8.0, "gauche_bonds_within_the_cell's_tails": 0, "each_molecule's_bonds_to_the_face_Å": ["O–Sn 2.03", "O–Sn 2.04"], "packings_relaxed_with_the_potential": 470, "DFT's_other_packings_above_it_eV_per_molecule": [0.02, 0.06, 0.15]}], "between_the_densities": {"molecules_per_nm²_with_the_lowest_energy_per_molecule": {"rev-vdW-DF2": 1.86, "r²SCAN+rVV10": 1.86, "optB88-vdW": 1.86, "BEEF-vdW": 1.86}, "one_density_is_within_0.05_eV_of_the_lowest_in_every_method": true, "energy_of_each_added_molecule_eV": {"from 1.86 to 2.33 per nm²": {"rev-vdW-DF2": -1.9, "r²SCAN+rVV10": -2.0, "optB88-vdW": -2.3, "BEEF-vdW": -2.0}, "from 2.33 to 3.11 per nm²": {"rev-vdW-DF2": -2.0, "r²SCAN+rVV10": -2.5, "optB88-vdW": -2.8, "BEEF-vdW": -2.2}}, "note": "An added molecule's energy is a small difference between two layers, which magnifies their errors several times."}, "structure_of_one_layer": {"molecules_per_nm²": 3.11, "cell_Å": [[-9.087, 1.833, 0.0], [1.224, -7.332, 0.0], [0.0, 0.0, 48.0]], "atoms_Å": ["O -4.55 0.92 1.00 held", "Sn -2.62 -1.83 2.57 held", "Sn -2.01 -5.50 2.16 held", "O -2.03 0.10 2.29 held", "O -3.22 -3.77 2.29 held", "O -4.55 0.92 3.62 held", "O -2.62 -1.83 4.56 held", "Sn -4.55 0.92 5.63 held", "Sn -3.93 -2.75 5.90 held", "O -2.76 -4.42 5.74 held", "O -1.26 -6.58 5.75 held", "O -2.62 -1.83 7.17 held", "O -4.52 0.95 7.78", "Sn -2.63 -1.82 9.25", "Sn -2.01 -5.49 9.20", "O -2.06 0.16 9.18", "O -3.19 -3.81 9.21", "O -4.58 0.87 10.50", "O -0.03 -0.00 11.33", "Sn -4.57 0.95 12.62", "Sn -3.89 -2.72 12.70", "O -2.75 -4.41 12.44", "O -1.30 -6.56 12.58", "O -2.59 -1.87 13.96", "O -0.70 -4.58 1.00 held", "Sn -0.00 -0.00 2.57 held", "Sn 0.61 -3.67 2.16 held", "O -7.27 -3.56 2.29 held", "O -0.60 -1.94 2.29 held", "O -0.70 -4.58 3.62 held", "O -0.00 0.00 4.56 held", "Sn -0.70 -4.58 5.63 held", "Sn -1.31 -0.92 5.90 held", "O -0.14 -2.59 5.74 held", "O -7.72 -2.91 5.75 held", "O -0.00 -0.00 7.17 held", "O -0.74 -4.60 7.79", "Sn -0.01 0.00 9.26", "Sn 0.59 -3.68 9.04", "O -7.30 -3.51 9.19", "O -0.57 -1.98 9.19", "O -0.66 -4.56 10.50", "O -5.26 -3.58 11.32", "Sn -0.71 -4.57 12.64", "Sn -1.37 -0.92 12.69", "O -0.07 -2.56 12.70", "O -7.67 -2.85 12.59", "O -0.05 0.13 14.00", "O -7.17 -0.92 1.00 held", "Sn -5.24 -3.67 2.57 held", "Sn -5.86 -0.00 2.16 held", "O -4.65 -1.73 2.29 held", "O -5.84 -5.60 2.29 held", "O -7.17 -0.92 3.62 held", "O -5.24 -3.67 4.56 held", "Sn -7.17 -0.92 5.63 held", "Sn -6.56 -4.58 5.90 held", "O -6.61 1.08 5.74 held", "O -5.10 -1.08 5.75 held", "O -5.24 -3.67 7.17 held", "O -7.18 -0.90 7.75", "Sn -5.24 -3.65 9.25", "Sn -5.84 0.02 9.04", "O -4.69 -1.68 9.15", "O -5.81 -5.64 9.22", "O -7.15 -0.93 10.34", "O -2.65 -1.79 11.28", "Sn -7.17 -0.91 12.32", "Sn -6.56 -4.56 12.60", "O -6.68 1.05 12.53", "O -5.19 -1.06 12.81", "O -5.17 -3.80 14.00", "O -9.56 -3.10 14.63", "C -9.11 -2.06 15.51", "C -9.14 -2.55 16.96", "C -8.24 -3.74 17.22", "F -7.00 -3.57 16.64", "F -8.78 -4.89 16.66", "C -8.04 -4.03 18.74", "F -9.29 -4.28 19.25", "F -7.56 -2.89 19.32", "C -7.08 -5.21 19.13", "F -7.47 -6.34 18.47", "F -5.82 -4.88 18.71", "C -7.04 -5.52 20.67", "F -6.70 -4.37 21.33", "F -8.29 -5.90 21.06", "C -6.03 -6.64 21.09", "F -6.36 -7.79 20.43", "F -4.78 -6.26 20.71", "C -6.00 -6.95 22.64", "F -5.59 -5.82 23.30", "F -7.26 -7.27 23.05", "C -5.04 -8.13 23.03", "F -3.78 -7.87 22.58", "F -5.49 -9.28 22.46", "C -4.92 -8.41 24.57", "F -4.11 -9.47 24.74", "F -4.39 -7.35 25.22", "F -6.13 -8.69 25.11", "H -8.07 -1.75 15.26", "H -9.77 -1.18 15.44", "H -10.17 -2.83 17.25", "H -8.82 -1.72 17.61", "O -4.88 1.51 14.59", "C -5.37 0.67 15.64", "C -4.25 -0.23 16.17", "C -4.52 -0.67 17.59", "F -5.82 -1.14 17.72", "F -4.41 0.41 18.44", "C -3.56 -1.81 18.08", "F -2.29 -1.49 17.69", "F -3.92 -2.97 17.43", "C -3.55 -2.06 19.63", "F -3.11 -0.92 20.24", "F -4.83 -2.32 20.03", "C -2.61 -3.24 20.11", "F -3.00 -4.39 19.49", "F -1.33 -2.94 19.71", "C -2.61 -3.47 21.67", "F -2.24 -2.32 22.29", "F -3.88 -3.79 22.05", "C -1.65 -4.62 22.15", "F -2.03 -5.79 21.57", "F -0.38 -4.32 21.74", "C -1.61 -4.83 23.70", "F -2.88 -5.08 24.15", "F -1.14 -3.70 24.30", "C -0.72 -6.02 24.18", "F -0.74 -6.05 25.53", "F -1.18 -7.21 23.72", "F 0.56 -5.87 23.77", "H -5.72 1.35 16.44", "H -6.24 0.07 15.32", "H -3.30 0.34 16.18", "H -4.09 -1.11 15.53", "H -4.60 -4.58 14.38", "H -0.56 0.85 14.48"]}, "run_times": ["rev-vdW-DF2 relaxation of a molecule in VASP, with the learned potential PET-MAD-S choosing the steps, 2 runs (33 atoms): 599 to 876 s each on 32 vCPUs (AMD EPYC).", "single points of a molecule in VASP, in rev-vdW-DF2, optB88-vdW, BEEF-vdW (33 atoms): 692 s on 32 vCPUs (AMD EPYC).", "single points of a molecule in VASP, in r²SCAN+rVV10 (33 atoms): 335 s on 32 vCPUs (AMD EPYC).", "search over packings with the learned potential PET-MAD-S and D3, 12 runs (90 to 186 atoms): 619 to 2,480 s each on 32 vCPUs (AMD EPYC, Intel Xeon).", "rev-vdW-DF2 relaxation in VASP, with the learned potential PET-MAD-S choosing the steps, 17 runs (72 to 186 atoms): 625 to 5,992 s each on 32 vCPUs (AMD EPYC, Intel Xeon).", "single points in VASP, in rev-vdW-DF2, optB88-vdW, BEEF-vdW, 5 runs (72 to 186 atoms): 1,090 to 1,955 s each on 32 vCPUs (AMD EPYC, Intel Xeon).", "single points in VASP, in r²SCAN+rVV10, 6 runs (48 to 186 atoms): 900 to 6,939 s each on 32 vCPUs (AMD EPYC, Intel Xeon).", "single points in VASP, in rev-vdW-DF2, with spin, 3 runs (81 to 186 atoms): 1,013 to 2,181 s each on 32 vCPUs (AMD EPYC, Intel Xeon).", "search over packings with the learned potential PET-MAD-S and D3, 6 runs (57 to 81 atoms): 316 to 499 s each on 16 vCPUs (AMD EPYC, Intel Xeon).", "rev-vdW-DF2 relaxation in VASP, with the learned potential PET-MAD-S choosing the steps, 3 runs (48 atoms): 742 to 1,764 s each on 16 vCPUs (AMD EPYC).", "single points in VASP, in rev-vdW-DF2, optB88-vdW, BEEF-vdW (48 atoms): 1,268 s on 16 vCPUs (Intel Xeon)."]}